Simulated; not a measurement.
{"formula": "FeTaSe4", "space_group": "Pmn2_1", "property": "magnetic ground state among collinear orders", "method": {"name": "r²SCAN+rVV10", "program": "dft", "known_error": "On metals of V to Ni other than oxides and halides in our tests, it told rightly whether a magnet has a net moment or is an antiferromagnet in 82 of 96, made strong magnets' net moments 14% too large on average, and gave moments to 13 of 22 that have no magnetic order. Its competing phases and elements may have used any of our builds. Put on one zero, their energies agreed within 0.13 meV per atom in nine of ten, but about one magnetic run in fifty ended in another state."}, "notes": ["The moments are spins alone, and a site's is that within a sphere whose radius is about 0.4 of its atom's shortest bond.", "A label such as Fe2 counts that element's sites, in the structure's order.", "The values with spin–orbit coupling rest on a further run, with no atom moved and the spins started along c. All the others leave it out.", "Plain r²SCAN's moments in the antiferromagnetic metals that we tested were about right where the measured ones are large, but 1 to 2 μB too high where those are about 2 μB or less. Plain r²SCAN also gives moments, small or large, to many metals that have no magnetic order."], "caution": "Some of these results are doubtful; see the notes after them.", "structure": {"cell": {"a": 3.439, "b": 11.755, "c": 12.421}, "sites": [["Fe", "2a", 0, 0.0369, 0], ["Fe", "2a", 0, 0.2409, 0.49], ["Ta", "2a", 0, 0.5548, 0.9956], ["Ta", "2a", 0, 0.7584, 0.4948], ["Se", "2a", 0, 0.0596, 0.3974], ["Se", "2a", 0, 0.1788, 0.8568], ["Se", "2a", 0, 0.3557, 0.1103], ["Se", "2a", 0, 0.3828, 0.6335], ["Se", "2a", 0, 0.5591, 0.3814], ["Se", "2a", 0, 0.7061, 0.8591], ["Se", "2a", 0, 0.8558, 0.0925], ["Se", "2a", 0, 0.9102, 0.6312]], "relaxed_in": "r²SCAN+rVV10", "starting_structure": "a guess, made by putting other elements into another crystal's structure, and relaxing or resizing it with learned potentials"}, "values": {"magnetic_order": "antiferromagnetic", "kind_of_order_is_decided_in_this_method": false, "net_moment_μB_per_formula_unit": 0.0, "site_moments_μB": {"Fe2": [1.42, -1.42], "Fe1": [1.43, -1.43], "Ta2": [0.08, -0.08], "Ta1": [0.08, -0.08], "Se1": [0.16, -0.16], "Se7": [0.16, -0.16]}, "with_spin_orbit": {"sizes_of_spin_moments_μB": {"Fe": 1.42, "Se": {"from": 0.0, "to": 0.16}}}, "without_it_on_the_same_k_points": {"sizes_of_spin_moments_μB": {"Fe": 1.42, "Se": {"from": 0.0, "to": 0.16}}}, "list_of_orders": [{"order": "the ground state's order (spins opposed in none of the Fe2–Fe2 pairs at 3.44 Å, none of the Fe1–Fe2 pairs at 3.69 Å, all of the Fe1–Fe1 pairs at 6.52 Å and all of the Fe1–Fe2 pairs at 8.66 Å)", "energy_meV_per_magnetic_atom": -3.8}, {"order": "spins opposed in none of the Fe2–Fe2 pairs at 3.44 Å, none of the Fe1–Fe2 pairs at 3.69 Å, all of the Fe1–Fe1 pairs at 6.52 Å and none of the Fe1–Fe2 pairs at 8.66 Å", "energy_meV_per_magnetic_atom": -2.7}, {"order": "spins opposed in none of the Fe2–Fe2 pairs at 3.44 Å, all of the Fe1–Fe2 pairs at 3.69 Å, none of the Fe1–Fe1 pairs at 6.52 Å and all of the Fe1–Fe2 pairs at 8.66 Å", "energy_meV_per_magnetic_atom": -1.6}, {"order": "parallel spins", "energy_meV_per_magnetic_atom": 0}, {"order": "spins opposed in all of the Fe2–Fe2 pairs at 3.44 Å, half of the Fe1–Fe2 pairs at 3.69 Å, half of the Fe1–Fe1 pairs at 6.52 Å and half of the Fe1–Fe2 pairs at 8.66 Å", "energy_meV_per_magnetic_atom": 47}]}, "ground_state": {"method": "r²SCAN+rVV10", "program": "dft", "energy_above_hull_meV_per_atom": 20}, "notes_on_the_results": {"notes": ["By their coarse meshes of k-points, the list's energies can be several meV off.", "The crystal's relaxation began in space group Pm with 24 atoms in the primitive cell, and ended within 0.03 Å of the higher symmetry of space group Pmn2_1.", "The magnetic order is undecided, since the lowest states are too close to rank with confidence. One of them has a net moment of 0.5 μB per formula unit, and the values are for another. Spins are parallel out to 6.11 Å, and opposed in all of the Fe1–Fe1 pairs at 6.50 Å and in all of the Fe1–Fe2 pairs at 6.54 Å. The spins form (012) layers 1.2 to 2.8 Å apart, three up and three down.", "This is the lowest state found from 27 collinear starts. The list's distances and energies, per Fe, are from rougher runs with fewer k-points, on the structure relaxed from parallel spins. With the two compared states relaxed and with the full k-points, this state lies 3.9 meV per Fe below parallel spins. The list leaves out further states, from −1.6 up.", "The ground state's bands, in r²SCAN+rVV10, touch or overlap only slightly, and that functional can close a real gap."]}}